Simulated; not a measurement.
{"formula": "LaOF", "space_group": "P4/nmm", "property": "lattice thermal conductivity", "of": {"temperature_K": 300}, "method": {"name": "the phonons' Boltzmann equation with three-phonon, four-phonon and isotope scattering, and wave-like tunnelling between branches, on forces from r²SCAN", "program": "The DFT code, phono3py 4.13 and FourPhonon 1.3, with our own scripts for the force constants", "known_error": "In our test of r²SCAN near 300 K on 44 crystals that are bonded in three dimensions, it lay typically 13% above single crystals' measured values and 50% above polycrystals', and one in ten was off by a factor of 2."}, "notes": ["The crystal is taken as perfectly ordered, and any mixing of its elements on one kind of site, as in a solid solution, would usually lower the conductivity, and greatly if their masses differ widely.", "The conductivity is a mean over directions, for the perfect lattice as it is at 0 K, whether or not that survives to this temperature.", "The force constants were fitted to the forces in 108 randomly displaced supercells, with Born charges found by perturbation theory with r²SCAN.", "The strongest bonds set the cubic forces' share, which says little of a loosely held atom.", "The carriers' medians are weighted by the heat that each mode carries, and that of the free path needn't be the product of the other two. These medians follow whichever modes still carry the heat, so more scattering can raise them.", "Branches are counted from the lowest at each wavevector.", "The phonons' mesh has 2,025 wavevectors, and a listed mode's share of the heat is that of all its equivalent wavevectors together. The modes nearest Γ also stand for the longer waves that the mesh misses, so their shares, and those of the lowest frequencies, depend on the mesh.", "Tunnelling between branches is in the conductivity, and is left out of the shares of the heat and of the medians.", "Wavevectors q are in the reciprocal axes of the conventional cell.", "The remaining notes are on the crystal's structure and ground state.", "The gap in r²SCAN is typically 20 to 30% too narrow, by our tests."], "values": {"conductivity_W_per_m_K": 7.1, "conductivity_by_axis_W_per_m_K": {"a": 8.3, "b": 8.3, "c": 4.7}, "isotopically_pure_conductivity_W_per_m_K": 7.1, "conductivity_in_100_nm_grains_W_per_m_K": 5.2, "conductivity_by_axis_within_one_100_nm_grain_W_per_m_K": {"a": 6.2, "b": 6.2, "c": 3.2}, "frequency_below_which_heat_is_carried_in_100_nm_grains_cm-1": {"50%": 109, "90%": 334}, "percent_of_heat_by_the_lowest_three_branches_in_100_nm_grains": 56, "lattice_thermal_diffusivity_mm2_per_s": 3.2, "isochoric_heat_capacity_MJ_per_m3_K": 2.24, "heat_carriers": {"median_free_path_nm": 14, "median_speed_km_per_s": 2.8, "median_lifetime_ps": 5.2, "percent_of_heat_capacity_that_carries_half_the_heat": 2.4}, "frequency_below_which_heat_is_carried_cm-1": {"50%": 77, "90%": 304}, "percent_of_heat_by_frequency_cm-1": {"0 to 50": 33, "50 to 100": 27, "100 to 150": 14, "150 to 200": 7, "200 to 250": 6, "250 to 300": 3, "300 to 350": 4, "350 to 400": 4, "over 400": 2}, "percent_of_heat_by_branch": {"1": 17, "2": 28, "3": 22, "4": 5, "5": 4, "6": 3, "7 to 18": 22}, "modes_that_carry_the_most_heat": [{"branch": 2, "at": "q = (1/15, 0, 0)", "equivalent_wavevectors": 4, "frequency_cm-1": 19, "speed_km_per_s": 3.5, "lifetime_ps": 160, "percent_of_heat": 3.9}, {"branch": 2, "at": "q = (1/15, 0, 1/9)", "equivalent_wavevectors": 8, "frequency_cm-1": 26, "speed_km_per_s": 3.1, "lifetime_ps": 75, "percent_of_heat": 2.8}, {"branch": 3, "at": "q = (1/15, 0, 0)", "equivalent_wavevectors": 4, "frequency_cm-1": 30, "speed_km_per_s": 5.5, "lifetime_ps": 44, "percent_of_heat": 2.8}, {"branch": 3, "at": "q = (1/15, 1/15, 0)", "equivalent_wavevectors": 4, "frequency_cm-1": 46, "speed_km_per_s": 5.8, "lifetime_ps": 43, "percent_of_heat": 2.7}, {"branch": 2, "at": "q = (1/15, 1/15, 1/9)", "equivalent_wavevectors": 8, "frequency_cm-1": 33, "speed_km_per_s": 3.2, "lifetime_ps": 58, "percent_of_heat": 2.1}, {"branch": 1, "at": "q = (1/15, 0, 1/9)", "equivalent_wavevectors": 8, "frequency_cm-1": 25, "speed_km_per_s": 3.1, "lifetime_ps": 50, "percent_of_heat": 1.9}, {"branch": 3, "at": "q = (0, 0, 1/9)", "equivalent_wavevectors": 2, "frequency_cm-1": 35, "speed_km_per_s": 5.4, "lifetime_ps": 45, "percent_of_heat": 1.7}, {"branch": 3, "at": "q = (1/15, 0, 1/9)", "equivalent_wavevectors": 8, "frequency_cm-1": 44, "speed_km_per_s": 5.1, "lifetime_ps": 16, "percent_of_heat": 1.7}], "heat_capacity_weighted_anharmonic_linewidth_percent_of_frequency": 2.4, "cubic_forces_at_classical_thermal_displacements_percent_of_harmonic": 14, "four_phonon_percent_of_heat_carrying_phonons_scattering": 7, "tunnelling_percent_of_conductivity": 3}, "structure": {"origin_choice": 2, "cell": {"a": 4.077, "c": 5.826}, "sites": [["La", "2c", 0.25, 0.25, 0.2156], ["O", "2a", 0.75, 0.25, 0], ["F", "2b", 0.75, 0.25, 0.5]], "relaxed_in": "r²SCAN", "starting_structure": "a guess, made by putting other elements into another crystal's structure, and relaxing or resizing it with learned potentials"}, "ground_state": {"method": "r²SCAN", "program": "dft", "energy_above_hull_meV_per_atom": 0, "magnetic_order": "none"}, "notes_on_the_results": {"notes": ["The conductivity would be 8% higher without four-phonon scattering, and 1% lower in the relaxation-time approximation.", "Our own correction for the longest sound waves, which phono3py's mesh samples poorly, gives 9% of the conductivity.", "The grains' walls are taken to scatter every phonon. The conductivity in grains includes 0.23 W/(m K) of tunnelling, which was calculated again with the walls' scattering added to the modes' widths. The values by axis within one grain include tunnelling.", "Tunnelling isn't calculated again for the mean values without four-phonon scattering and with one isotope of each element, but is held at 0.23 W/(m K).", "By the fitted force constants, the lowest optical mode at Γ is 124 cm⁻¹, moving the atoms mostly perpendicular to c, with 100% of its kinetic energy on La; and the lowest mode of the waves that double the cell, at Z, is 57 cm⁻¹, moving the atoms mostly perpendicular to c, with 88% of its kinetic energy on La and 11% on O. A mode can be low because its atoms are heavy, so these shares needn't show which atom is held most loosely.", "A separate calculation of its harmonic spectrum, by frozen waves, found no imaginary mode at its own wavevectors.", "The remaining notes are on the crystal's structure and ground state.", "The crystal's relaxation began in space group P2_1/c with 12 atoms in the primitive cell, and ended within 0.03 Å of the higher symmetry of space group P4/nmm."]}, "run_times": {"this_property": ["Drawing of randomly displaced supercells: 1 s on 4 vCPUs (AMD EPYC).", "r²SCAN single point, 112 runs: from 7 s (18 atoms, 9 k-points) to 52 s (30 atoms, 18 k-points) on 4 vCPUs (Intel Xeon), summing to 36 min.", "r²SCAN DFPT permittivity and Born charges with their ground state (6 atoms, 96 k-points, further k-points of its own for the field's response): 16 s on 4 vCPUs (Intel Xeon).", "phono3py and FourPhonon, phonon Boltzmann transport with three-phonon scattering and randomly sampled four-phonon processes, after a fit of force constants to given forces (6 atoms, 2,025 three-phonon q-points): 3.7 min on 16 vCPUs (AMD EPYC).", "Together these used 3.4 vCPU-hours."]}}